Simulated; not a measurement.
{"formula": "KBe2H5", "space_group": "C2", "property": "Bader charges", "method": {"name": "r²SCAN, with Bader's analysis of the density", "program": "our DFT code", "known_error": "In our tests on over 100 crystals, our DFT code's and VASP's mean charges of an element differed by 0.01 e in the median, and by about 0.3 e at most, in perchlorates, where our DFT code's match a calculation with all the electrons."}, "notes": ["A Bader charge is not an oxidation state: in a salt it's usually smaller, and in an alloy it also counts how the atoms share the space.", "Our own script averages the atoms' charges, and gives any maximum of the density on a bond between two like atoms of a non-metal or metalloid to those atoms.", "The remaining notes are on the crystal's structure and ground state.", "The gap in r²SCAN is typically 20 to 30% too narrow, by our tests."], "structure": {"cell": {"a": 7.417, "b": 4.142, "c": 5.722, "beta": 92.88}, "sites": [["K", "2a", 0, 0, 0], ["Be", "4c", 0.1663, 0.5838, 0.5781], ["H", "2b", 0, 0.7473, 0.5], ["H", "4c", 0.1629, 0.4816, 0.8104], ["H", "4c", 0.2002, 0.3414, 0.406]], "relaxed_in": "r²SCAN", "starting_structure": "a guess, made by putting other elements into another crystal's structure, and relaxing or resizing it with learned potentials"}, "values": {"mean_charges_e": {"K": 0.84, "Be": 1.65, "H": -0.83}, "mean_basin_volumes_Å3": {"K": 20.9, "Be": 2.1, "H": 12.5}}, "ground_state": {"method": "r²SCAN", "program": "our DFT code", "energy_above_hull_meV_per_atom": 0, "magnetic_order": "none"}, "run_times": {"this_property": ["Our DFT code, r²SCAN single point with Bader charges (8 atoms, 480 k-points): 10 s on 4 vCPUs (Intel Xeon)."]}}